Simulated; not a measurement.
{"material": "P6₃/mmc Os(10-10) on P6₃mc CdSe(10-10)", "family": "metals on semiconductors and insulators", "design": {"substrate": "CdSe", "film": "Os", "fit": 1}, "method": "One abrupt interface between two stoichiometric slabs in vacuum, at 0 K, with the film strained to the substrate. Indices are on the axes of each space group's standard setting. Each crystal was relaxed beforehand in r²SCAN+rVV10 in VASP. The learned potential PET-MAD ranked its faces and endings, and with D3 chose the arrangement, and but for magnetic metals and some other magnets set the film's thinning and inner displacements and each slab's far face, which DFT holds as they are. r²SCAN+rVV10 in our DFT code (PAW, 480 eV, dipole correction) relaxed up to 6 Å on each side of the interface, and the same atoms of each slab alone, for up to three pairs of endings. The values are those of the pair with the highest work of separation less the cost of its two cuts, which is the potential's less what the bare slabs gain in DFT. Band edges are those of the unstrained bulk crystals in HSE06, plus any spin–orbit shift from r²SCAN in VASP, lined up by the atoms' potentials in each slab's middle, and followed to the interface along any field there.", "check_against_measurements": {"summary": "The barriers were compared with published measurements on 249 pairs, whatever face was measured and with a pair's two barriers related by its measured gap, and were 0.45 eV off for electrons and 0.53 for holes (root mean square), with the largest misses on wide gaps. Their differences between two substrates under one metal beat predicting none, though for electrons only narrowly without the gaps of over 5 eV, but those between two metals on one substrate didn't: they were 0.44 eV off against 0.38, though 70% of those measured at 0.2 eV or more had the right sign. The works were compared with those of 62 pairs, mostly from liquid drops on ceramics or glass and then raised by 28% (the median by which the solid metals' calculated surface energies exceed their liquids' measured surface tensions), and were 0.76 J/m² too high on average, most of all on nitrides, SiC and diamond, and their differences were worse than predicting none (1.04 against 0.54 J/m²). The dipole is unchecked. Where two metals' barriers were calculated to differ by 0.65 eV or more, the measured difference was typically a third of that, so a ranking of metals is the calculation's, and may not hold in real contacts. The 25 electron barriers that were calculated at 0.6 eV or less, with 1.5 eV or more for holes, were 0.5 eV too low on average. About a fifth of the library was added after this comparison: most of its magnets, ordered alloys and semimetals, every crystal of over 24 atoms, and those with Pr, Nd or a noble gas. Eleven electron barriers with those metals, seven of them Cr's, were then 0.77 eV off, or 0.43 without Cr on BN, which was 2.2 eV too low. Three more were stopped unfinished.", "properties": {"electron barrier": {"bar": "missed, with an error in a change of substrate of 0.63 eV, against a bar of 0.40 and 1.31 for predicting no change", "least_change_taken_as_resolved": "0.65 eV"}, "hole barrier": {"bar": "missed, with an error in a change of substrate of 0.80 eV, against a bar of 0.40 and 1.71 for predicting no change", "least_change_taken_as_resolved": "0.8 eV"}}, "failed": {"a barrier's change between two metals on one substrate": "an error of 0.44 eV, against a bar of 0.40 and 0.38 for predicting no change", "work of separation": "an error in a change of 1.04 J/m², against a bar of 0.45 and 0.54 for predicting no change"}}, "known_limit": "Against measurements of liquid metals on crystals with a gap, this method's works of separation did worse than predicting no change. They are those of ideal, clean faces, and can be many times the measured ones, above all on diamond, SiC and nitrides.", "warnings": ["Nothing tests how far the two crystals would react in time, or whether this interface could be grown. Other faces, endings or oxygen contents can give very different values."], "caution": "Some of these results are doubtful; see the notes after them.", "substrate": {"formula": "CdSe", "space_group": "P6_3mc", "lattice_lengths_A": [4.328, 4.328, 7.049], "face": "(10-10)", "cells_in_the_ending": 1, "outer_planes_before_relaxing": "CdSe, CdSe at 1.2 Å", "on_the_relaxed_bare_face": "each element's outermost atom lies at a depth of 0.0 Å for Se and 0.8 Å for Cd", "hse06_gap_eV": 1.46, "r2scan_rvv10_gap_without_spin_orbit_coupling_eV": 1.08, "spin_orbit_coupling_included": true, "bare_ionisation_energy_eV": 6.23, "bare_electron_affinity_eV": 4.77}, "film": {"formula": "Os", "space_group": "P6_3/mmc", "lattice_lengths_A": [2.728, 2.728, 4.315], "face": "(10-10)", "cells_in_the_ending": 1, "outer_planes_before_relaxing": "Os, Os at 0.8 Å, Os at 2.4 Å", "note": "The lattice lengths are the unstrained crystal's, and the bare levels the strained film's.", "bare_work_function_eV": 5.09}, "fit": "5 cells of Os(10-10) on 2 of CdSe(10-10), with [0001] along [1-210], in 61.0 Å² and 98 atoms; the film is strained by +3.3% and +0.3% in the plane and −1.0% along its normal", "values": {"electron_barrier_eV": -0.26, "hole_barrier_eV": 1.72, "work_of_separation_J_per_m2": 1.87, "shortest_distance_across_A": 2.41, "interface_dipole_eV": 0.59}, "standard_errors": {"electron_barrier_eV": 0.26, "hole_barrier_eV": 0.26, "interface_dipole_eV": 0.26}, "definitions": {"electron_barrier_eV": "The substrate's conduction edge less the Fermi level.", "hole_barrier_eV": "The Fermi level less the substrate's valence edge.", "work_of_separation_J_per_m2": "The energy to part the interface into two relaxed slabs, with the film still strained.", "shortest_distance_across_A": "The shortest distance between an atom of the substrate and one of the film.", "interface_dipole_eV": "How far joining raises the film's levels against the substrate's, from where a common vacuum level puts them.", "standard_errors": "Rough allowances for tied endings, a field in a slab, charge in r²SCAN's bands or a semimetal's gap on the k-mesh. They aren't statistical, and leave out the method's own error."}, "search": ["the learned potential PET-MAD, with D3's dispersion, relaxed 32 placings, and has a work of separation of 1.70 J/m² for this one", "CdSe ends, before relaxing and in one cell of its face, in CdSe, CdSe at 1.2 Å", "Os ends, before relaxing and in one cell of its face, in Os, Os at 0.8 Å, Os at 2.4 Å"], "other_endings": [], "bonding": "shortest distance across 2.41 Å (Os–Se, the film's atom first); contacts within 1.17 times their covalent radii and 0.7 Å of both atoms' shortest: Os–Se 13.1 per nm² at 2.41–2.83 Å, Os–Cd 16.4 per nm² at 2.76–3.17 Å", "structure": {"cell_A": [[4.328, 0.0, 0.0], [0.0, 14.097, 0.0], [0.0, 0.0, 44.8]], "symbols": "Cd Se Cd Se Cd Se Cd Se Cd Se Cd Se Cd Se Cd Se Cd Se Cd Se Cd Se Cd Se Cd Se Cd Se Cd Se Cd Se Cd Se Cd Se Cd Se Cd Se Cd Se Cd Se Cd Se Cd Se Os Os Os Os Os Os Os Os Os Os Os Os Os Os Os Os Os Os Os Os Os Os Os Os Os Os Os Os Os Os Os Os Os Os Os Os Os Os Os Os Os Os Os Os Os Os Os Os Os Os", "substrate_atoms": 48, "positions_from_the_learned_potential_A": [[2.17, 6.54, 7.34], [2.16, 4.15, 6.51], [0.0, 3.52, 7.86], [0.0, 0.8, 7.98], [0.0, 7.0, 10.5], [4.33, 4.35, 10.41], [2.16, 3.52, 11.69], [2.16, 0.87, 11.69], [2.16, 7.05, 14.19], [2.16, 4.39, 14.19], [0.0, 3.52, 15.44], [0.0, 0.87, 15.44], [4.33, 7.05, 17.93], [4.33, 4.39, 17.93], [2.16, 3.52, 19.18], [2.16, 0.87, 19.18], [2.16, 7.05, 21.68], [2.16, 4.39, 21.68], [0.01, 3.4, 22.8], [4.31, 0.79, 23.12], [0.06, 7.33, 25.6], [3.91, 4.63, 25.11], [1.72, 4.94, 26.55], [1.65, 1.94, 26.94], [2.17, 13.58, 7.34], [2.16, 11.2, 6.51], [0.0, 10.57, 7.86], [0.0, 7.85, 7.98], [0.0, 14.05, 10.5], [4.33, 11.4, 10.41], [2.16, 10.57, 11.69], [2.16, 7.92, 11.69], [2.16, 14.1, 14.19], [2.16, 11.44, 14.19], [0.0, 10.57, 15.44], [0.0, 7.92, 15.44], [4.33, 14.1, 17.93], [4.33, 11.44, 17.93], [2.16, 10.57, 19.18], [2.16, 7.92, 19.18], [2.16, 14.1, 21.68], [2.16, 11.44, 21.68], [0.01, 10.43, 22.69], [0.01, 7.85, 23.01], [4.03, 0.07, 25.67], [4.31, 11.39, 25.1], [2.04, 12.14, 26.43], [2.37, 9.0, 26.81], [1.59, 9.0, 38.29], [3.76, 7.59, 37.67], [1.59, 7.58, 36.11], [3.76, 6.17, 35.34], [1.59, 9.0, 33.74], [3.76, 7.59, 32.99], [1.59, 7.59, 31.4], [3.76, 6.18, 30.63], [1.57, 8.99, 29.1], [3.76, 7.57, 28.31], [1.59, 11.82, 38.29], [3.76, 10.41, 37.67], [1.59, 10.4, 36.11], [3.76, 8.99, 35.34], [1.59, 11.82, 33.74], [3.76, 10.4, 32.98], [1.59, 10.4, 31.4], [3.76, 9.0, 30.61], [1.57, 11.82, 29.13], [3.77, 10.42, 28.35], [1.59, 0.54, 38.29], [3.76, 13.23, 37.67], [1.59, 13.22, 36.11], [3.76, 11.81, 35.34], [1.59, 0.54, 33.74], [3.76, 13.23, 32.99], [1.59, 13.22, 31.4], [3.75, 11.81, 30.65], [1.6, 0.53, 29.07], [3.78, 13.22, 28.36], [1.59, 3.36, 38.29], [3.76, 1.95, 37.67], [1.59, 1.95, 36.11], [3.76, 0.54, 35.34], [1.59, 3.36, 33.74], [3.76, 1.95, 32.98], [1.6, 1.94, 31.38], [3.76, 0.53, 30.61], [1.61, 3.36, 29.08], [3.78, 1.93, 28.34], [1.59, 6.18, 38.29], [3.76, 4.77, 37.67], [1.59, 4.77, 36.11], [3.76, 3.35, 35.34], [1.59, 6.18, 33.74], [3.76, 4.76, 32.98], [1.6, 4.77, 31.39], [3.77, 3.36, 30.61], [1.6, 6.2, 29.1], [3.79, 4.8, 28.4]], "relaxed_positions_A": [[2.17, 6.54, 7.34], [2.16, 4.15, 6.51], [0.0, 3.52, 7.86], [0.0, 0.8, 7.98], [0.0, 7.0, 10.5], [4.33, 4.35, 10.41], [2.16, 3.52, 11.69], [2.16, 0.87, 11.69], [2.16, 7.05, 14.19], [2.16, 4.39, 14.19], [0.0, 3.52, 15.44], [0.0, 0.87, 15.44], [4.33, 7.05, 17.93], [4.33, 4.39, 17.93], [2.16, 3.52, 19.18], [2.16, 0.87, 19.18], [2.16, 7.05, 21.68], [2.16, 4.39, 21.68], [0.02, 3.38, 22.81], [4.32, 0.76, 23.08], [0.07, 7.34, 25.54], [3.88, 4.67, 25.06], [1.7, 5.0, 26.52], [1.65, 2.03, 26.85], [2.17, 13.58, 7.34], [2.16, 11.2, 6.51], [0.0, 10.57, 7.86], [0.0, 7.85, 7.98], [0.0, 14.05, 10.5], [4.33, 11.4, 10.41], [2.16, 10.57, 11.69], [2.16, 7.92, 11.69], [2.16, 14.1, 14.19], [2.16, 11.44, 14.19], [0.0, 10.57, 15.44], [0.0, 7.92, 15.44], [4.33, 14.1, 17.93], [4.33, 11.44, 17.93], [2.16, 10.57, 19.18], [2.16, 7.92, 19.18], [2.16, 14.1, 21.68], [2.16, 11.44, 21.68], [-0.0, 10.5, 22.86], [0.01, 7.88, 22.94], [4.05, 0.15, 25.69], [4.42, 11.02, 25.46], [2.08, 12.36, 26.34], [2.32, 8.92, 26.72], [1.6, 9.06, 38.19], [3.77, 7.65, 37.56], [1.6, 7.64, 36.01], [3.77, 6.23, 35.24], [1.6, 9.06, 33.64], [3.77, 7.66, 32.89], [1.6, 7.66, 31.3], [3.77, 6.24, 30.56], [1.59, 9.06, 29.01], [3.76, 7.6, 28.23], [1.6, 11.88, 38.19], [3.77, 10.47, 37.56], [1.6, 10.46, 36.01], [3.77, 9.05, 35.24], [1.6, 11.88, 33.64], [3.76, 10.45, 32.89], [1.6, 10.46, 31.29], [3.76, 9.07, 30.51], [1.58, 11.87, 29.03], [3.74, 10.51, 28.15], [1.6, 0.6, 38.19], [3.77, 13.29, 37.56], [1.6, 13.28, 36.01], [3.77, 11.87, 35.24], [1.6, 0.6, 33.64], [3.77, 13.29, 32.89], [1.6, 13.26, 31.3], [3.76, 11.85, 30.55], [1.61, 0.59, 29.01], [3.79, 13.28, 28.3], [1.6, 3.42, 38.19], [3.77, 2.01, 37.56], [1.6, 2.01, 36.01], [3.77, 0.6, 35.24], [1.6, 3.42, 33.64], [3.77, 2.0, 32.9], [1.61, 2.01, 31.3], [3.77, 0.58, 30.54], [1.61, 3.4, 29.01], [3.79, 1.97, 28.27], [1.6, 6.24, 38.19], [3.77, 4.83, 37.56], [1.6, 4.83, 36.01], [3.77, 3.41, 35.24], [1.6, 6.24, 33.64], [3.77, 4.83, 32.89], [1.61, 4.83, 31.3], [3.77, 3.43, 30.54], [1.61, 6.25, 29.03], [3.79, 4.86, 28.33]], "largest_force_eV_per_A": 0.036}, "notes_on_the_results": {"warnings": ["The Fermi level has reached r²SCAN's own conduction band, whose carriers hold it back, so the barriers are less sure. The edges are read just behind the relaxed atoms.", "A negative barrier's size isn't reliable, since the edges were corrected after the charge had settled, and the k-mesh misses the band's extremum. It means that there is little or no barrier, and that the other is about the gap.", "The joined cell has rearranged, moving an atom of Cd in CdSe by 1.8 Å, and another search could end elsewhere."]}, "run_times": ["structure search with the learned potential PET-MAD and D3 (98 atoms): 162 s on 16 vCPUs (AMD EPYC).", "r²SCAN+rVV10 potentials and edges of a bulk crystal in our DFT code (4 atoms): 6 s on 16 vCPUs (AMD EPYC).", "HSE06 band edges of a bulk crystal in our DFT code (4 atoms): 26 s on 16 vCPUs (Intel Xeon).", "r²SCAN+rVV10 relaxation of a slab in our DFT code, 3 runs (48 to 98 atoms): 43 to 437 s each on 16 vCPUs (AMD EPYC).", "r²SCAN+rVV10 single point of a slab in our DFT code, 3 runs (48 to 98 atoms): 48 to 207 s each on 16 vCPUs (AMD EPYC)."]}